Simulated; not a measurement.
{"material": "Fddd Ag₂SO₄(001) on R-3 Ba₂BiSbO₆(10-11)", "family": "junctions of semiconductors and insulators", "design": {"substrate": "Ba2BiSbO6", "film": "Ag2SO4", "fit": 1}, "method": "One abrupt interface between two stoichiometric slabs in vacuum, at 0 K, with the film strained to the substrate. Indices are on the axes of each space group's standard setting. Each crystal was relaxed beforehand in r²SCAN+rVV10 in VASP. The learned potential PET-MAD ranked its faces and endings, and with D3 chose the arrangement, and but for magnetic metals and some other magnets set the film's thinning and inner displacements and each slab's far face, which DFT holds as they are. r²SCAN+rVV10 in our DFT code (PAW, 480 eV, dipole correction) relaxed up to 6 Å on each side of the interface, and the same atoms of each slab alone, for up to three pairs of endings. The values are those of the pair with the highest work of separation less the cost of its two cuts, which is the potential's less what the bare slabs gain in DFT. Band edges are those of the unstrained bulk crystals in HSE06, plus any spin–orbit shift, lined up by the atoms' potentials in each slab's middle, and followed to the interface along any field there. The spin–orbit shifts of Ba₂BiSbO₆ are HSE06's own, on that build. They're how far the whole zone's edges move, against the mean potential, when the coupling is turned on. The spin–orbit shifts of Ag₂SO₄ are from r²SCAN in VASP.", "check_against_measurements": {"summary": "The valence offsets were compared with published measurements on 103 pairs, whatever face was measured, and the conduction offsets on 40, many of them derived from measured gaps. They were 0.91 and 0.93 eV off (root mean square). Half of the valence offsets were within 0.38 eV, but 19 missed by over 1 eV, and the worst by 3.9 eV. Sorted afterwards, those with a face that is said to be made neutral by a partly filled plane, or with a warning of a field, did no better than predicting no change, and those with a gap of over 6 eV were about 1.2 eV off. The work and the dipole are unchecked. About a fifth of the library was added after this comparison: most of its magnets, ordered alloys and semimetals, every crystal of over 24 atoms, and those with Pr, Nd or a noble gas.", "properties": {"valence offset": {"bar": "missed, with a mean error in a change of 0.92 eV, against a bar of 0.35 and 1.76 for predicting no change", "least_change_taken_as_resolved": "0.95 eV"}, "conduction offset": {"bar": "missed, with a mean error in a change of 0.70 eV, against a bar of 0.35 and 1.42 for predicting no change", "least_change_taken_as_resolved": "0.95 eV"}}}, "known_limit": "Our DFT code often warns that a k-mesh, which is shifted off Γ, lacks the crystal's symmetry. For 107 bulk crystals with that warning, the HSE06 gaps were within 0.1 eV of VASP's. Its effect on the slabs is untested.", "warnings": ["Nothing tests how far the two crystals would react in time, or whether this interface could be grown. Other faces, endings or oxygen contents can give very different values."], "caution": "Some of these results are doubtful; see the notes after them.", "substrate": {"formula": "Ba2BiSbO6", "space_group": "R-3", "lattice_lengths_A": [6.066, 6.066, 14.669], "face": "(10-11)", "cells_in_the_ending": 2, "outer_planes_before_relaxing": "Bi, Ba₂O₄ at 1.2 Å, O₂ at 1.6 Å, Sb₂ at 2.5 Å", "on_the_relaxed_bare_face": "each element's outermost atom lies at a depth of 0.0 Å for Bi, 0.7 Å for O, 1.0 Å for Ba and 2.2 Å for Sb", "hse06_gap_eV": 2.59, "r2scan_rvv10_gap_without_spin_orbit_coupling_eV": 2.34, "spin_orbit_coupling_included": true, "bare_ionisation_energy_eV": 3.92, "bare_electron_affinity_eV": 1.33}, "film": {"formula": "Ag2SO4", "space_group": "Fddd", "lattice_lengths_A": [5.774, 10.155, 12.617], "face": "(001)", "cells_in_the_ending": 1, "outer_planes_before_relaxing": "O₂, Ag₂S at 0.9 Å, O₂ at 1.7 Å", "on_the_relaxed_bare_face": "each element's outermost atom lies at a depth of 0.0 Å for O, 0.8 Å for Ag and 0.9 Å for S", "note": "The lattice lengths are the unstrained crystal's, and the bare levels the strained film's.", "hse06_gap_eV": 3.16, "r2scan_rvv10_gap_without_spin_orbit_coupling_eV": 1.77, "spin_orbit_coupling_included": true, "bare_ionisation_energy_eV": 7.27, "bare_electron_affinity_eV": 4.12}, "fit": "2 cells of Ag₂SO₄(001) on 2 of Ba₂BiSbO₆(10-11), with [100] along [1-10-1], in 63.0 Å² and 164 atoms; the film is strained by +4.4% and +2.9% in the plane and −3.7% along its normal", "values": {"valence_offset_eV": -0.77, "conduction_offset_eV": -0.2, "work_of_separation_J_per_m2": 0.99, "shortest_distance_across_A": 2.21, "interface_dipole_eV": 2.58, "alignment": "staggered (type II), with the lower conduction edge in Ag₂SO₄ and the higher valence edge in Ba₂BiSbO₆"}, "standard_errors": {}, "definitions": {"valence_offset_eV": "The film's valence edge less the substrate's.", "conduction_offset_eV": "The film's conduction edge less the substrate's.", "work_of_separation_J_per_m2": "The energy to part the interface into two relaxed slabs, with the film still strained.", "shortest_distance_across_A": "The shortest distance between an atom of the substrate and one of the film.", "interface_dipole_eV": "How far joining raises the film's levels against the substrate's, from where a common vacuum level puts them."}, "search": ["the learned potential PET-MAD, with D3's dispersion, relaxed 32 placings, and has a work of separation of 0.99 J/m² for this one", "Ba₂BiSbO₆(10-11) is made neutral by a partly filled outer plane, and ends, before relaxing and in 2 cells of its face, in Bi, Ba₂O₄ at 1.2 Å, O₂ at 1.6 Å, Sb₂ at 2.5 Å", "Ag₂SO₄ ends, before relaxing and in one cell of its face, in O₂, Ag₂S at 0.9 Å, O₂ at 1.7 Å"], "other_endings": [], "bonding": "shortest distance across 2.21 Å (Ag–O, the film's atom first); contacts within 1.17 times their covalent radii and 0.7 Å of both atoms' shortest: Ag–O 3.2 per nm² at 2.21–2.31 Å, O–Ba 6.3 per nm² at 2.72–2.80 Å, S–Ba 3.2 per nm² at 3.33–3.34 Å", "structure": {"cell_A": [[6.014, 0.0, 0.0], [-0.103, 10.476, 0.0], [0.0, 0.0, 51.2]], "symbols": "Bi O O Ba Ba O O O O Sb Sb O O O O Ba Ba O O Bi Bi O O Ba Ba O O O O Sb Sb O O O O Ba Ba O O Bi Bi O O Ba Ba O O O O Sb Sb O O O O Ba Ba O O Bi Bi O O Ba Ba O O O O Sb Sb O O O O Ba Ba O O Bi O O Ag Ag S O O O O Ag Ag S O O O O Ag Ag S O O O O Ag Ag S O O O O Ag Ag S O O O O Ag Ag S O O O O Ag Ag S O O O O Ag Ag S O O O O Ag Ag S O O O O Ag Ag S O O O O Ag Ag S O O O O Ag Ag S O O", "substrate_atoms": 80, "positions_from_the_learned_potential_A": [[5.88, 6.92, 6.8], [5.77, 5.0, 7.51], [2.93, 10.01, 7.64], [2.81, 4.64, 7.81], [5.66, 0.25, 7.84], [4.38, 2.53, 8.08], [1.58, 7.28, 7.92], [1.23, 2.55, 8.05], [4.52, 7.66, 8.16], [5.82, 3.44, 9.01], [2.8, 8.64, 8.96], [4.43, 4.51, 9.98], [1.17, 9.49, 9.78], [1.17, 4.5, 10.02], [4.04, 9.7, 10.16], [2.78, 1.59, 10.06], [5.88, 6.92, 10.36], [5.83, 2.01, 10.42], [2.82, 7.25, 10.37], [2.87, 5.17, 11.49], [5.78, 10.43, 11.48], [2.9, 3.14, 12.58], [5.86, 8.38, 12.58], [5.88, 3.43, 12.73], [2.82, 8.67, 12.73], [1.65, 0.63, 12.83], [4.6, 5.87, 12.83], [4.45, 0.82, 13.05], [1.39, 6.06, 13.05], [2.9, 1.7, 13.96], [5.86, 6.93, 13.96], [1.36, 2.57, 14.87], [4.31, 7.81, 14.87], [4.16, 2.76, 15.09], [1.1, 8.0, 15.09], [5.84, 10.44, 15.2], [2.89, 5.2, 15.2], [2.91, 0.25, 15.34], [5.86, 5.49, 15.34], [5.91, 3.45, 16.44], [2.85, 8.69, 16.44], [5.96, 1.42, 17.53], [2.9, 6.65, 17.53], [2.92, 1.71, 17.68], [5.88, 6.94, 17.68], [4.6, 9.38, 17.78], [1.65, 4.14, 17.78], [1.39, 9.57, 18.0], [4.45, 4.33, 18.0], [5.86, 10.45, 18.91], [2.9, 5.21, 18.91], [4.42, 0.85, 19.82], [1.36, 6.08, 19.82], [1.21, 1.04, 20.04], [4.16, 6.28, 20.04], [2.89, 8.71, 20.14], [5.95, 3.47, 20.14], [5.86, 9.0, 20.29], [2.91, 3.76, 20.29], [2.94, 1.72, 21.4], [5.89, 6.98, 21.36], [2.89, 10.18, 22.46], [5.78, 4.9, 22.5], [5.94, 0.01, 22.79], [2.92, 5.21, 22.57], [1.64, 7.61, 22.71], [4.62, 2.39, 22.92], [4.35, 7.8, 22.83], [1.4, 2.62, 22.9], [2.88, 8.7, 23.83], [5.94, 3.53, 23.92], [1.38, 9.53, 24.73], [4.29, 4.45, 24.83], [4.22, 9.62, 24.93], [1.28, 4.81, 24.8], [5.93, 7.28, 24.96], [2.84, 1.48, 25.0], [2.99, 7.13, 25.25], [0.13, 2.25, 25.37], [2.88, 5.24, 26.16], [2.26, 10.21, 44.4], [0.62, 8.36, 44.4], [4.54, 7.37, 43.52], [4.45, 0.76, 43.52], [1.44, 9.29, 43.58], [2.36, 8.44, 42.73], [0.53, 10.13, 42.73], [5.11, 7.52, 41.25], [3.89, 0.56, 41.26], [2.92, 8.62, 40.46], [-0.04, 9.94, 40.46], [3.02, 1.42, 40.41], [2.19, 0.52, 39.56], [0.81, 7.54, 39.56], [5.29, 10.16, 38.21], [3.61, 8.38, 38.21], [1.45, 7.34, 37.37], [1.54, 0.73, 37.37], [4.45, 9.27, 37.37], [5.3, 8.4, 36.52], [3.6, 10.15, 36.53], [2.13, 7.53, 35.18], [0.87, 0.54, 35.17], [-0.04, 8.59, 34.33], [2.93, 9.96, 34.33], [0.02, 1.42, 34.33], [5.2, 0.52, 33.49], [3.81, 7.54, 33.49], [2.01, 10.32, 32.13], [0.46, 8.43, 32.05], [4.23, 7.6, 31.16], [4.21, 0.73, 31.31], [1.26, 9.4, 31.22], [2.19, 8.67, 30.34], [0.31, 10.2, 30.4], [4.48, 7.55, 28.74], [4.3, 0.85, 28.89], [3.51, 8.92, 27.04], [0.0, 10.17, 27.92], [3.1, 1.5, 28.32], [2.31, 0.51, 27.55], [0.57, 7.84, 27.56], [5.32, 4.98, 44.4], [3.68, 3.12, 44.4], [1.58, 2.13, 43.52], [1.39, 6.0, 43.52], [4.5, 4.05, 43.58], [5.42, 3.2, 42.73], [3.59, 4.89, 42.73], [2.15, 2.28, 41.25], [0.83, 5.79, 41.26], [5.98, 3.38, 40.46], [3.02, 4.7, 40.46], [-0.03, 6.66, 40.41], [5.14, 5.76, 39.56], [3.86, 2.31, 39.56], [2.33, 4.92, 38.21], [0.66, 3.14, 38.21], [4.51, 2.1, 37.37], [4.49, 5.97, 37.37], [1.5, 4.04, 37.37], [2.35, 3.16, 36.52], [0.64, 4.92, 36.53], [5.18, 2.3, 35.18], [3.83, 5.77, 35.17], [3.02, 3.35, 34.33], [-0.02, 4.72, 34.33], [2.98, 6.65, 34.33], [2.14, 5.76, 33.49], [0.86, 2.31, 33.49], [5.31, 5.02, 32.06], [3.71, 3.18, 31.99], [0.79, 2.03, 31.25], [1.45, 6.28, 31.42], [4.45, 4.18, 31.18], [5.29, 3.46, 30.17], [3.5, 5.07, 30.45], [2.28, 2.08, 29.4], [0.39, 6.2, 29.36], [5.87, 3.3, 27.29], [1.58, 4.25, 29.33], [5.7, 6.86, 28.25], [5.33, 5.81, 27.25], [3.5, 2.6, 27.39]], "relaxed_positions_A": [[5.88, 6.92, 6.8], [5.77, 5.0, 7.51], [2.93, 10.01, 7.64], [2.81, 4.64, 7.81], [5.66, 0.25, 7.84], [4.38, 2.53, 8.08], [1.58, 7.28, 7.92], [1.23, 2.55, 8.05], [4.52, 7.66, 8.16], [5.82, 3.44, 9.01], [2.8, 8.64, 8.96], [4.43, 4.51, 9.98], [1.17, 9.49, 9.78], [1.17, 4.5, 10.02], [4.04, 9.7, 10.16], [2.78, 1.59, 10.06], [5.88, 6.92, 10.36], [5.83, 2.01, 10.42], [2.82, 7.25, 10.37], [2.87, 5.17, 11.49], [5.78, 10.43, 11.48], [2.9, 3.14, 12.58], [5.86, 8.38, 12.58], [5.88, 3.43, 12.73], [2.82, 8.67, 12.73], [1.65, 0.63, 12.83], [4.6, 5.87, 12.83], [4.45, 0.82, 13.05], [1.39, 6.06, 13.05], [2.9, 1.7, 13.96], [5.86, 6.93, 13.96], [1.36, 2.57, 14.87], [4.31, 7.81, 14.87], [4.16, 2.76, 15.09], [1.1, 8.0, 15.09], [5.84, 10.44, 15.2], [2.89, 5.2, 15.2], [2.91, 0.25, 15.34], [5.86, 5.49, 15.34], [5.91, 3.45, 16.44], [2.85, 8.69, 16.44], [5.96, 1.42, 17.53], [2.9, 6.65, 17.53], [2.92, 1.71, 17.68], [5.88, 6.94, 17.68], [4.6, 9.38, 17.78], [1.65, 4.14, 17.78], [1.39, 9.57, 18.0], [4.45, 4.33, 18.0], [5.86, 10.45, 18.91], [2.9, 5.21, 18.91], [4.42, 0.85, 19.82], [1.36, 6.08, 19.82], [1.21, 1.04, 20.04], [4.16, 6.28, 20.04], [2.89, 8.71, 20.14], [5.95, 3.47, 20.14], [5.86, 9.0, 20.29], [2.91, 3.76, 20.29], [2.94, 1.72, 21.38], [5.89, 6.99, 21.34], [2.85, 10.21, 22.5], [5.76, 4.93, 22.54], [5.95, -0.01, 22.81], [2.91, 5.22, 22.57], [1.62, 7.64, 22.7], [4.63, 2.39, 22.89], [4.35, 7.85, 22.79], [1.41, 2.66, 22.87], [2.88, 8.7, 23.83], [5.93, 3.51, 23.91], [1.39, 9.49, 24.78], [4.25, 4.38, 24.85], [4.23, 9.6, 24.93], [1.26, 4.77, 24.83], [5.93, 7.24, 24.92], [2.86, 1.49, 24.96], [3.01, 7.08, 25.19], [0.12, 2.2, 25.33], [2.87, 5.23, 26.17], [2.24, 10.26, 44.32], [0.6, 8.41, 44.31], [4.52, 7.42, 43.44], [4.43, 0.81, 43.44], [1.42, 9.34, 43.5], [2.34, 8.49, 42.65], [0.51, 10.18, 42.64], [5.09, 7.57, 41.17], [3.87, 0.6, 41.17], [2.9, 8.67, 40.38], [-0.06, 9.99, 40.38], [3.0, 1.47, 40.33], [2.17, 0.57, 39.48], [0.78, 7.59, 39.48], [5.27, 10.21, 38.13], [3.59, 8.43, 38.13], [1.43, 7.39, 37.28], [1.52, 0.78, 37.29], [4.43, 9.32, 37.29], [5.28, 8.45, 36.44], [3.58, 10.2, 36.44], [2.11, 7.58, 35.09], [0.85, 0.59, 35.09], [-0.06, 8.64, 34.25], [2.91, 10.01, 34.25], [-0.0, 1.47, 34.25], [5.18, 0.57, 33.4], [3.79, 7.59, 33.4], [2.04, 10.32, 32.07], [0.44, 8.47, 31.99], [4.24, 7.56, 31.1], [4.23, 0.76, 31.24], [1.27, 9.4, 31.16], [2.19, 8.63, 30.31], [0.35, 10.22, 30.31], [4.47, 7.57, 28.71], [4.3, 0.84, 28.87], [3.46, 8.91, 27.0], [-0.02, 10.19, 27.77], [3.11, 1.51, 28.29], [2.3, 0.52, 27.53], [0.56, 7.82, 27.53], [5.3, 5.03, 44.32], [3.66, 3.17, 44.31], [1.56, 2.18, 43.44], [1.37, 6.05, 43.44], [4.48, 4.1, 43.5], [5.4, 3.25, 42.65], [3.57, 4.94, 42.64], [2.13, 2.33, 41.17], [0.81, 5.84, 41.17], [5.96, 3.43, 40.38], [3.0, 4.75, 40.38], [-0.05, 6.71, 40.33], [5.12, 5.81, 39.48], [3.84, 2.36, 39.48], [2.31, 4.97, 38.13], [0.64, 3.19, 38.13], [4.49, 2.15, 37.28], [4.47, 6.02, 37.29], [1.48, 4.09, 37.29], [2.33, 3.21, 36.44], [0.62, 4.97, 36.44], [5.16, 2.35, 35.09], [3.81, 5.82, 35.09], [3.0, 3.4, 34.25], [-0.04, 4.77, 34.25], [2.95, 6.7, 34.25], [2.12, 5.81, 33.4], [0.84, 2.36, 33.4], [5.29, 5.04, 32.02], [3.71, 3.18, 31.98], [0.82, 2.02, 31.18], [1.45, 6.3, 31.34], [4.44, 4.19, 31.15], [5.28, 3.46, 30.15], [3.48, 5.06, 30.42], [2.3, 2.12, 29.37], [0.36, 6.19, 29.33], [5.85, 3.3, 27.22], [1.55, 4.25, 29.27], [5.68, 6.86, 28.22], [5.28, 5.8, 27.23], [3.52, 2.59, 27.35]], "largest_force_eV_per_A": 0.063}, "notes_on_the_results": {"warnings": ["Ba₂BiSbO₆'s bare levels, and so the dipole, are those of its partly filled plane, and may be far from a real surface's. So may the line-up, where the crystals hardly bond.", "The joined cell has rearranged, moving an atom of Ag in Ag₂SO₄ by 1.9 Å, and another search could end elsewhere.", "Alone, the slab of Ag₂SO₄ has rearranged, moving an atom of Ag by 1.7 Å, much as in the joined cell. Its bare levels are that slab's, and the work is measured against it.", "The comparison with measurements had no search of the whole zone, and took every spin–orbit shift from r²SCAN, so it doesn't test how the edges of Ba₂BiSbO₆ are found here."]}, "run_times": ["structure search with the learned potential PET-MAD and D3 (164 atoms): 500 s on 16 vCPUs (Intel Xeon).", "r²SCAN+rVV10 potentials and edges of a bulk crystal in our DFT code, 2 runs (10 to 14 atoms): 5 to 7 s each on 16 vCPUs (AMD EPYC).", "HSE06 band edges of a bulk crystal in our DFT code, 2 runs (10 to 14 atoms): 11 to 24 s each on 16 vCPUs (AMD EPYC, Intel Xeon).", "r²SCAN+rVV10 relaxation of a slab in our DFT code, 3 runs (80 to 164 atoms): 77 to 1,457 s each on 16 vCPUs (AMD EPYC, Intel Xeon).", "r²SCAN+rVV10 single point of a slab in our DFT code, 3 runs (80 to 164 atoms): 46 to 247 s each on 16 vCPUs (AMD EPYC, Intel Xeon).", "HSE06 band edges of Ba₂BiSbO₆, at listed points and over the zone, in our DFT code (10 atoms): 13 s on 16 vCPUs (AMD EPYC).", "HSE06 band edges of Ba₂BiSbO₆ over the zone, without and with spin–orbit coupling, each started from r²SCAN, in our DFT code (10 atoms): 150 s on 16 vCPUs (Intel Xeon).", "HSE06 band edges of Ag₂SO₄, at listed points and over the zone, in our DFT code (14 atoms): 24 s on 16 vCPUs (AMD EPYC)."]}